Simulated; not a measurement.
{"property": "local vibrational modes of a defect", "host": "3C-SiC", "formula": "SiC", "defect": "P on a site of Si paired with a vacancy of C", "symbol": "P_Si–v_C", "charge": "+2", "space_group_of_the_host": "F-43m", "series": ["Local modes of P on a site of Si paired with another defect, in 3C-SiC", "Local modes of P_Si–v_C in 3C-SiC, by charge", "Local modes of P_Si–v_C(+2) across hosts"], "method": "Every value is calculated by DFT, and not measured, in the plane-wave PAW program VASP 6.6.1, and is in the meta-GGA r²SCAN unless it's under another method's name. The cell has 90 sites, on the lattice of r²SCAN in our DFT code, with one mean-value k-point, a cutoff of 500 eV and the PAW files C_GW_new, P_GW and Si. Its charge has a uniform background, and its forces no correction for that. Each run began with a rough one in PBEsol, from neutral atoms, whose mismatch in charge can set off a BRMIX warning there. The form and spin that it starts from were the lowest at this charge in HSE06, in a search of many sites, shapes and spins in our DFT code, on an earlier build, in which this charge is stable for some Fermi levels. That leaves out states whose carrier spreads into the host's bands. Such a search misses a lower form in about 4% of cases. r²SCAN relaxed that start, and moved the light atom (P#1) by ±0.02 Å along three axes. The other force constants began as the perfect supercell's in r²SCAN, with guessed springs for new bonds. Those that a local mode needs were then calculated, by further moves along it, until at least 95% of it lay along calculated moves. That analysis is by our own code. To compare methods, the screened hybrid HSE06 and the GGAs PBEsol and RPBE were each set to relax the defect in that cell, and to move one light atom there along its stiffest axis. All keep that one lattice. Each method's own would change its values. There is no dispersion term, spin–orbit coupling, temperature or zero-point expansion of the lattice.", "lab_check": "For modes of heavier atoms, r²SCAN passed a check against 45 measured lines in semiconductors, with none in an oxide. It found no mode for one. Its harmonic values of the rest were 2.0% off on average and 9% at worst, and its changes between defects in one host were 8% off, with the right sign in 269 of the 270 that were over 3%. HSE06 was about 2% off, and PBEsol and RPBE 3 to 4% too low. Over both H and heavier atoms, 45 isotope shifts were 4.6% off. Most of the measured lines were read in abstracts, reviews and tables, and no mode in a gap of the host's bands was among them.", "known_error": "In 95 defects in oxides, nitrides and other crystals with wide gaps, a cell of about twice this size changed local modes by 0.5% on average and 2.6% at most, but for one that relaxed otherwise. A 2×2×2 k-mesh changed those of about 120 defects by 0.2% on average and 3% at most. Harder PAW files at 950 eV changed 115 defects' modes by 0.5% on average and 7% at most. Moving every atom changed three defects' by at most 0.2%. A mode near a band's edge can count as local in one cell and not in another, and one can be missed if it's weakly localised, above all in a gap, or if it lies mostly on a displaced neighbour. Under 1,000 cm⁻¹ HSE06's values, which come from its forces, are now and then rough. ", "definitions": "A local mode here lies outside the perfect crystal's phonon bands (over 1% above their top, or in a gap and 2.5% clear of them), and has at least 30% of its kinetic energy on the light atoms and their neighbours. The defect's other atoms may have modes of their own, which are given apart, and only where they were calculated and lie over 2% above the bands. The point group is that of the atoms within about 3 Å of the defect, to 0.05 Å. Modes that it makes degenerate are given as one, at their mean, since the cell's shape and its k-points can split them, and can lower the point group too. Wavenumbers are harmonic unless they're called anharmonic, and are for each element's commonest isotope. Whether a mode shows in infrared absorption or Raman scattering isn't calculated. A light atom's force constants and own wavenumbers are with every other atom held, along its three principal axes, and aren't lines of a spectrum. Its quartiles are those of the wavenumbers among which its kinetic energy along that axis is shared once all atoms move. Inside the host's bands these are rough, since they rest mostly on the perfect crystal's force constants, and are no sharp lines. A small v is a vacancy.", "structure_in_r²SCAN": {"shape": "One P lies on a 4-fold site of Si, with 3 C at 1.82 to 1.83 Å. A 4-fold site of C is empty, 1.98 Å from the P.", "point_group": "C3v", "atoms_Å": {"P#1": "0.000 0.000 0.000", "C#2": "-1.098 -1.030 1.031", "C#3": "1.029 1.104 1.027", "C#4": "1.033 -1.028 -1.102"}, "largest_force_left_eV/Å": 0.01}, "electrons_in_r²SCAN": {"net_spin_μB": 1, "moments_in_the_atoms'_spheres_μB": {"P#1": 0.25}, "least_gap_within_one_spin_at_the_k_point_eV": 1.35, "energies_of_other_net_spins_above_it_unrelaxed_eV": {"3 μB": 2.42}}, "top_of_the_host's_phonon_bands_in_r²SCAN": "965 cm⁻¹, from the force constants of a perfect cell of 216 sites. Those lack the long-range field of the longest longitudinal optical waves, which may lie higher, or in a gap. Without that field a gap among the optical bands can also close, and a mode in it then isn't listed.", "local_modes": "In r²SCAN none was found about P#1, whose motion is shared among the host's own modes, or only weakly localised.", "light_atoms_in_r²SCAN": [{"atom": "P#1", "neighbours_Å": {"C#2": 1.825, "C#3": 1.826, "C#4": 1.827}, "principal_axes": [{"axis": "0.78 0.59 -0.21", "force_constant_eV/Å²": 24.1, "own_wavenumber_cm⁻¹": 460, "quartiles_cm⁻¹": [270, 360, 540]}, {"axis": "-0.22 0.57 0.80", "force_constant_eV/Å²": 24.0, "own_wavenumber_cm⁻¹": 459, "quartiles_cm⁻¹": [280, 360, 540]}, {"axis": "-0.59 0.57 -0.57", "force_constant_eV/Å²": 13.0, "own_wavenumber_cm⁻¹": 338, "quartiles_cm⁻¹": [270, 290, 350]}]}], "own_wavenumber_of_P#1_along_its_stiffest_axis": {"by_method_cm⁻¹": {"r²SCAN": 460, "HSE06": 470, "PBEsol": 455, "RPBE": 455, "r²SCAN with harder PAW files at 950 eV": 463}, "methods'_range_as_%_of_their_mean": 3.4}, "bonds_by_method_Å": {"mean from P#1 to C#2, C#3 and C#4": {"r²SCAN": 1.826, "HSE06": 1.823, "PBEsol": 1.825, "RPBE": 1.83, "r²SCAN with harder PAW files at 950 eV": 1.824}}, "host_crystal": {"primitive_cell_Å": ["2.1783 -2.1783 0.0000", "-2.1783 0.0000 -2.1783", "2.1783 2.1783 0.0000"], "supercell_matrices": {"90 sites": [[1, 2, 4], [-1, 3, 1], [-4, -3, -2]]}}, "run_times": ["r²SCAN relaxation, force constants and local modes, in VASP, in the small cell (89 atoms): 837 s on 16 vCPUs (AMD EPYC).", "HSE06 relaxation and displacements, in VASP, in the small cell (89 atoms): 717 s on 32 vCPUs (AMD EPYC).", "PBEsol relaxation and displacements, in VASP, in the small cell (89 atoms): 430 s on 16 vCPUs (Intel Xeon).", "RPBE relaxation and displacements, in VASP, in the small cell (89 atoms): 356 s on 16 vCPUs (AMD EPYC).", "r²SCAN relaxation and displacements, in VASP, in the small cell, with harder PAW files at 950 eV (89 atoms): 6,505 s on 16 vCPUs (AMD EPYC).", "r²SCAN single point at another spin, in VASP, in the small cell (89 atoms): 99 s on 16 vCPUs (AMD EPYC)."]}